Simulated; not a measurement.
{"material": "P-6m2 NbN(10-10) on I-42d CuBSe₂(110)", "family": "metals on semiconductors and insulators", "design": {"substrate": "CuBSe2", "film": "NbN P-6m2", "fit": 1}, "method": "One abrupt interface between two stoichiometric slabs in vacuum, at 0 K, with the film strained to the substrate. Indices are on the axes of each space group's standard setting. Each crystal was relaxed beforehand in r²SCAN+rVV10 in VASP. The learned potential PET-MAD ranked its faces and endings, and with D3 chose the arrangement, and but for magnetic metals and some other magnets set the film's thinning and inner displacements and each slab's far face, which DFT holds as they are. r²SCAN+rVV10 in our DFT code (PAW, 480 eV, dipole correction) relaxed up to 6 Å on each side of the interface, and the same atoms of each slab alone, for up to three pairs of endings. The values are those of the pair with the highest work of separation less the cost of its two cuts, which is the potential's less what the bare slabs gain in DFT. Band edges are those of the unstrained bulk crystals in HSE06, plus any spin–orbit shift from r²SCAN in VASP, lined up by the atoms' potentials in each slab's middle, and followed to the interface along any field there.", "check_against_measurements": {"summary": "The barriers were compared with published measurements on 249 pairs, whatever face was measured and with a pair's two barriers related by its measured gap, and were 0.45 eV off for electrons and 0.53 for holes (root mean square), with the largest misses on wide gaps. Their differences between two substrates under one metal beat predicting none, though for electrons only narrowly without the gaps of over 5 eV, but those between two metals on one substrate didn't: they were 0.44 eV off against 0.38, though 70% of those measured at 0.2 eV or more had the right sign. The works were compared with those of 62 pairs, mostly from liquid drops on ceramics or glass and then raised by 28% (the median by which the solid metals' calculated surface energies exceed their liquids' measured surface tensions), and were 0.76 J/m² too high on average, most of all on nitrides, SiC and diamond, and their differences were worse than predicting none (1.04 against 0.54 J/m²). The dipole is unchecked. Where two metals' barriers were calculated to differ by 0.65 eV or more, the measured difference was typically a third of that, so a ranking of metals is the calculation's, and may not hold in real contacts. The 25 electron barriers that were calculated at 0.6 eV or less, with 1.5 eV or more for holes, were 0.5 eV too low on average. About a fifth of the library was added after this comparison: most of its magnets, ordered alloys and semimetals, every crystal of over 24 atoms, and those with Pr, Nd or a noble gas. Eleven electron barriers with those metals, seven of them Cr's, were then 0.77 eV off, or 0.43 without Cr on BN, which was 2.2 eV too low. Three more were stopped unfinished.", "properties": {"electron barrier": {"bar": "missed, with an error in a change of substrate of 0.63 eV, against a bar of 0.40 and 1.31 for predicting no change", "least_change_taken_as_resolved": "0.65 eV"}, "hole barrier": {"bar": "missed, with an error in a change of substrate of 0.80 eV, against a bar of 0.40 and 1.71 for predicting no change", "least_change_taken_as_resolved": "0.8 eV"}}, "failed": {"a barrier's change between two metals on one substrate": "an error of 0.44 eV, against a bar of 0.40 and 0.38 for predicting no change", "work of separation": "an error in a change of 1.04 J/m², against a bar of 0.45 and 0.54 for predicting no change"}}, "warnings": ["Nothing tests how far the two crystals would react in time, or whether this interface could be grown. Other faces, endings or oxygen contents can give very different values."], "caution": "Some of these results are doubtful; see the notes after them.", "substrate": {"formula": "CuBSe2", "space_group": "I-42d", "lattice_lengths_A": [5.273, 5.273, 9.643], "face": "(110)", "cells_in_the_ending": 1, "outer_planes_before_relaxing": "CuBSe, Se at 0.3 Å, CuBSe at 2.0 Å, Se at 2.2 Å", "on_the_relaxed_bare_face": "each element's outermost atom lies at a depth of 0.0 Å for Se, 0.9 Å for Cu and 1.1 Å for B", "hse06_gap_eV": 2.34, "r2scan_rvv10_gap_without_spin_orbit_coupling_eV": 1.66, "spin_orbit_coupling_included": true, "bare_ionisation_energy_eV": 5.45, "bare_electron_affinity_eV": 3.1}, "film": {"formula": "NbN", "space_group": "P-6m2", "lattice_lengths_A": [2.948, 2.948, 2.873], "face": "(10-10)", "cells_in_the_ending": 1, "outer_planes_before_relaxing": "N, Nb at 0.9 Å, N at 2.6 Å", "on_the_relaxed_bare_face": "each element's outermost atom lies at a depth of 0.0 Å for N and 0.6 Å for Nb", "note": "The lattice lengths are the unstrained crystal's, and the bare levels the strained film's.", "bare_work_function_eV": 5.42}, "fit": "8 cells of NbN(10-10) on 2 of CuBSe₂(110), with [1-210] along [1-11], in 71.9 Å² and 160 atoms; the film is strained by +3.4% and +2.7% in the plane and −1.6% along its normal", "values": {"electron_barrier_eV": 1.81, "hole_barrier_eV": 0.53, "work_of_separation_J_per_m2": 0.99, "shortest_distance_across_A": 1.43, "interface_dipole_eV": 0.5}, "standard_errors": {"electron_barrier_eV": 0.2, "hole_barrier_eV": 0.2, "interface_dipole_eV": 0.2}, "definitions": {"electron_barrier_eV": "The substrate's conduction edge less the Fermi level.", "hole_barrier_eV": "The Fermi level less the substrate's valence edge.", "work_of_separation_J_per_m2": "The energy to part the interface into two relaxed slabs, with the film still strained.", "shortest_distance_across_A": "The shortest distance between an atom of the substrate and one of the film.", "interface_dipole_eV": "How far joining raises the film's levels against the substrate's, from where a common vacuum level puts them.", "standard_errors": "Rough allowances for tied endings, a field in a slab, charge in r²SCAN's bands or a semimetal's gap on the k-mesh. They aren't statistical, and leave out the method's own error."}, "search": ["the learned potential PET-MAD, with D3's dispersion, relaxed 32 placings, and has a work of separation of 1.00 J/m² for this one", "CuBSe₂ ends, before relaxing and in one cell of its face, in CuBSe, Se at 0.3 Å, CuBSe at 2.0 Å, Se at 2.2 Å", "NbN ends, before relaxing and in one cell of its face, in N, Nb at 0.9 Å, N at 2.6 Å"], "other_endings": [], "bonding": "shortest distance across 1.43 Å (N–B, the film's atom first); contacts within 1.17 times their covalent radii and 0.7 Å of both atoms' shortest: N–B 2.8 per nm² at 1.43 Å, N–Cu 2.8 per nm² at 1.95–1.96 Å, Nb–Se 5.6 per nm² at 3.03–3.25 Å", "structure": {"cell_A": [[6.095, 0.0, 0.0], [3.029, 11.799, 0.0], [0.0, 0.0, 44.8]], "symbols": "Se Cu B Se Se Cu B Se Se Cu B Se Se Cu B Se Se Cu B Se Se Cu B Se Se Cu B Se Se Cu B Se Se Cu B Se Se Cu B Se Se Cu B Se Se Cu B Se Se Cu B Se Se Cu B Se Se Cu B Se Se Cu B Se Se Cu B Se Se Cu B Se Se Cu B Se Se Cu B Se Nb N Nb N Nb N Nb N Nb N Nb N Nb N Nb N Nb N Nb N Nb N Nb N Nb N Nb N Nb N Nb N Nb N Nb N Nb N Nb N Nb N Nb N Nb N Nb N Nb N Nb N Nb N Nb N Nb N Nb N Nb N Nb N Nb N Nb N Nb N Nb N Nb N Nb N Nb N Nb N", "substrate_atoms": 80, "positions_from_the_learned_potential_A": [[5.23, 0.95, 7.29], [6.46, 11.61, 8.22], [5.56, 2.56, 8.29], [1.32, 3.39, 7.95], [4.34, 3.62, 9.49], [5.97, 0.22, 9.46], [2.36, 2.94, 9.67], [2.18, 0.87, 9.87], [1.47, 3.82, 11.37], [5.36, 2.96, 11.55], [6.07, 11.79, 11.55], [5.03, 0.61, 11.68], [1.99, 0.6, 13.22], [2.28, 2.95, 13.4], [6.1, 0.0, 13.4], [4.48, 3.82, 13.57], [5.25, 0.87, 15.09], [3.05, 0.0, 15.26], [5.33, 2.95, 15.26], [1.22, 3.55, 15.43], [4.27, 3.55, 16.95], [6.1, 0.0, 17.13], [2.28, 2.95, 17.13], [2.2, 0.87, 17.3], [1.43, 3.82, 18.82], [5.33, 2.95, 18.99], [3.05, 0.0, 18.99], [5.04, 0.6, 19.16], [1.95, 0.66, 20.67], [2.09, 3.04, 20.97], [9.11, 11.78, 20.89], [4.35, 3.8, 20.95], [5.14, 0.86, 22.6], [5.98, 11.77, 22.72], [5.21, 2.97, 22.65], [0.99, 3.62, 22.94], [4.02, 3.66, 24.23], [5.63, 0.03, 24.89], [2.96, 2.38, 25.33], [1.84, 1.09, 24.43], [3.7, 6.85, 7.29], [1.89, 5.71, 8.22], [4.03, 8.46, 8.29], [5.88, 9.29, 7.95], [2.8, 9.52, 9.49], [4.43, 6.12, 9.46], [6.92, 8.84, 9.67], [6.74, 6.77, 9.87], [6.03, 9.72, 11.37], [3.83, 8.86, 11.55], [7.6, 5.89, 11.55], [3.5, 6.51, 11.68], [6.55, 6.5, 13.22], [6.84, 8.85, 13.4], [4.56, 5.9, 13.4], [2.95, 9.72, 13.57], [3.71, 6.77, 15.09], [7.61, 5.9, 15.26], [3.8, 8.85, 15.26], [5.78, 9.45, 15.43], [2.74, 9.45, 16.95], [4.56, 5.9, 17.13], [6.84, 8.85, 17.13], [6.76, 6.77, 17.3], [6.0, 9.72, 18.82], [3.8, 8.85, 18.99], [7.61, 5.9, 18.99], [3.5, 6.5, 19.16], [6.59, 6.47, 20.67], [6.95, 8.82, 20.75], [4.57, 5.87, 20.87], [3.02, 9.71, 21.02], [3.95, 6.76, 22.62], [1.69, 5.91, 22.65], [4.15, 8.88, 22.6], [6.04, 9.45, 22.77], [3.47, 9.58, 24.4], [5.1, 5.62, 25.02], [2.37, 8.31, 25.37], [7.19, 7.01, 24.67], [7.2, 9.89, 37.51], [5.67, 11.36, 36.78], [5.67, 9.88, 35.08], [4.15, 11.36, 34.23], [7.2, 9.88, 32.55], [5.68, 11.36, 31.72], [5.67, 9.88, 30.03], [4.15, 11.36, 29.19], [4.2, 9.89, 27.46], [5.7, 11.32, 26.89], [4.15, 9.89, 37.51], [8.72, 11.36, 36.78], [2.63, 9.88, 35.08], [7.2, 11.36, 34.23], [4.15, 9.88, 32.55], [8.73, 11.36, 31.72], [2.63, 9.88, 30.03], [7.21, 11.36, 29.21], [7.1, 9.9, 27.5], [8.69, 11.39, 26.81], [1.12, 1.04, 37.51], [5.69, 2.51, 36.78], [5.69, 1.04, 35.08], [4.16, 2.51, 34.23], [1.12, 1.03, 32.55], [5.69, 2.51, 31.72], [5.7, 1.03, 30.02], [4.18, 2.51, 29.2], [4.25, 1.03, 27.49], [5.73, 2.51, 26.87], [4.16, 1.04, 37.51], [2.64, 2.51, 36.78], [2.64, 1.04, 35.08], [1.12, 2.51, 34.23], [4.17, 1.03, 32.55], [2.65, 2.51, 31.72], [2.65, 1.03, 30.02], [1.15, 2.5, 29.19], [1.12, 1.02, 27.44], [2.73, 2.54, 26.74], [1.11, 3.99, 37.51], [5.68, 5.46, 36.78], [5.68, 3.98, 35.08], [4.16, 5.46, 34.23], [1.12, 3.98, 32.55], [5.69, 5.46, 31.72], [5.7, 3.98, 30.04], [4.17, 5.46, 29.24], [4.21, 4.0, 27.52], [5.65, 5.45, 26.9], [4.16, 3.99, 37.51], [2.63, 5.46, 36.78], [2.64, 3.98, 35.08], [7.21, 5.46, 34.23], [4.16, 3.98, 32.55], [2.64, 5.46, 31.72], [2.64, 3.98, 30.04], [7.21, 5.44, 29.22], [1.11, 4.0, 27.5], [2.67, 5.43, 26.9], [7.2, 6.94, 37.51], [5.68, 8.41, 36.78], [5.68, 6.93, 35.08], [4.15, 8.41, 34.23], [7.21, 6.93, 32.55], [5.68, 8.41, 31.72], [5.68, 6.94, 30.04], [4.14, 8.42, 29.21], [4.16, 6.91, 27.53], [5.64, 8.42, 26.91], [4.16, 6.94, 37.51], [2.63, 8.41, 36.78], [2.63, 6.93, 35.08], [7.2, 8.41, 34.23], [4.16, 6.93, 32.55], [2.64, 8.41, 31.72], [2.63, 6.93, 30.04], [7.19, 8.41, 29.21], [7.17, 6.91, 27.48], [2.57, 8.39, 26.79]], "relaxed_positions_A": [[5.23, 0.95, 7.29], [6.46, 11.61, 8.22], [5.56, 2.56, 8.29], [1.32, 3.39, 7.95], [4.34, 3.62, 9.49], [5.97, 0.22, 9.46], [2.36, 2.94, 9.67], [2.18, 0.87, 9.87], [1.47, 3.82, 11.37], [5.36, 2.96, 11.55], [6.07, 11.79, 11.55], [5.03, 0.61, 11.68], [1.99, 0.6, 13.22], [2.28, 2.95, 13.4], [6.1, 0.0, 13.4], [4.48, 3.82, 13.57], [5.25, 0.87, 15.09], [3.05, 0.0, 15.26], [5.33, 2.95, 15.26], [1.22, 3.55, 15.43], [4.27, 3.55, 16.95], [6.1, 0.0, 17.13], [2.28, 2.95, 17.13], [2.2, 0.87, 17.3], [1.43, 3.82, 18.82], [5.33, 2.95, 18.99], [3.05, 0.0, 18.99], [5.04, 0.6, 19.16], [1.94, 0.71, 20.68], [2.05, 3.13, 21.08], [9.11, 11.81, 20.9], [4.34, 3.81, 20.99], [5.19, 0.88, 22.65], [6.03, 11.78, 22.64], [5.15, 3.0, 22.72], [0.92, 3.67, 23.15], [3.99, 3.71, 24.34], [5.81, 0.03, 24.99], [2.96, 2.33, 25.4], [1.97, 0.96, 24.47], [3.7, 6.85, 7.29], [1.89, 5.71, 8.22], [4.03, 8.46, 8.29], [5.88, 9.29, 7.95], [2.8, 9.52, 9.49], [4.43, 6.12, 9.46], [6.92, 8.84, 9.67], [6.74, 6.77, 9.87], [6.03, 9.72, 11.37], [3.83, 8.86, 11.55], [7.6, 5.89, 11.55], [3.5, 6.51, 11.68], [6.55, 6.5, 13.22], [6.84, 8.85, 13.4], [4.56, 5.9, 13.4], [2.95, 9.72, 13.57], [3.71, 6.77, 15.09], [7.61, 5.9, 15.26], [3.8, 8.85, 15.26], [5.78, 9.45, 15.43], [2.74, 9.45, 16.95], [4.56, 5.9, 17.13], [6.84, 8.85, 17.13], [6.76, 6.77, 17.3], [6.0, 9.72, 18.82], [3.8, 8.85, 18.99], [7.61, 5.9, 18.99], [3.5, 6.5, 19.16], [6.58, 6.47, 20.65], [6.93, 8.8, 20.74], [4.56, 5.88, 20.86], [3.0, 9.74, 21.01], [3.92, 6.77, 22.58], [1.65, 5.93, 22.66], [4.08, 8.87, 22.56], [5.98, 9.47, 22.72], [3.43, 9.52, 24.41], [6.06, 4.96, 25.09], [2.4, 8.21, 25.41], [7.03, 7.19, 24.55], [7.25, 9.8, 37.56], [5.72, 11.27, 36.83], [5.72, 9.8, 35.13], [4.2, 11.27, 34.28], [7.25, 9.8, 32.6], [5.73, 11.27, 31.77], [5.72, 9.79, 30.09], [4.19, 11.27, 29.25], [4.25, 9.8, 27.53], [5.74, 11.2, 27.0], [4.2, 9.8, 37.56], [8.77, 11.27, 36.83], [2.67, 9.8, 35.13], [7.25, 11.27, 34.28], [4.2, 9.8, 32.6], [8.77, 11.27, 31.77], [2.68, 9.79, 30.08], [7.26, 11.27, 29.26], [7.15, 9.82, 27.55], [8.74, 11.33, 26.89], [1.17, 0.95, 37.56], [5.73, 2.42, 36.83], [5.74, 0.95, 35.13], [4.21, 2.42, 34.28], [1.17, 0.95, 32.6], [5.74, 2.42, 31.77], [5.75, 0.95, 30.09], [4.22, 2.42, 29.25], [4.29, 0.93, 27.55], [5.79, 2.43, 26.97], [4.21, 0.95, 37.56], [2.69, 2.42, 36.83], [2.69, 0.95, 35.13], [1.16, 2.42, 34.28], [4.22, 0.95, 32.6], [2.69, 2.42, 31.77], [2.69, 0.95, 30.08], [1.2, 2.41, 29.25], [1.16, 0.94, 27.52], [2.76, 2.46, 26.81], [1.16, 3.9, 37.56], [5.73, 5.37, 36.83], [5.73, 3.9, 35.13], [4.21, 5.37, 34.28], [1.16, 3.9, 32.6], [5.74, 5.37, 31.77], [5.75, 3.89, 30.1], [4.22, 5.37, 29.28], [4.24, 3.92, 27.57], [5.74, 5.34, 26.98], [4.21, 3.9, 37.56], [2.68, 5.37, 36.83], [2.68, 3.9, 35.13], [7.25, 5.37, 34.28], [4.21, 3.9, 32.6], [2.69, 5.37, 31.77], [2.7, 3.89, 30.1], [7.26, 5.37, 29.27], [1.15, 3.91, 27.57], [2.72, 5.36, 26.97], [7.25, 6.85, 37.56], [5.72, 8.32, 36.83], [5.73, 6.85, 35.13], [4.2, 8.32, 34.28], [7.25, 6.85, 32.6], [5.73, 8.32, 31.77], [5.73, 6.85, 30.1], [4.17, 8.32, 29.25], [4.21, 6.81, 27.57], [5.68, 8.34, 27.01], [4.2, 6.85, 37.56], [2.68, 8.32, 36.83], [2.68, 6.85, 35.13], [7.25, 8.32, 34.28], [4.21, 6.85, 32.6], [2.68, 8.32, 31.77], [2.68, 6.85, 30.09], [7.25, 8.31, 29.25], [7.23, 6.82, 27.55], [2.62, 8.27, 26.82]], "largest_force_eV_per_A": 0.059}, "notes_on_the_results": {"known_limit": "Against measurements of liquid metals on crystals with a gap, this method's works of separation did worse than predicting no change. They are those of ideal, clean faces, and can be many times the measured ones, above all on diamond, SiC and nitrides. Our DFT code often warns that a k-mesh, which is shifted off Γ, lacks the crystal's symmetry. For 107 bulk crystals with that warning, the HSE06 gaps were within 0.1 eV of VASP's. Its effect on the slabs is untested. ", "warnings": ["The Fermi level has reached r²SCAN's own valence band, whose carriers hold it back, so the barriers are less sure. The edges are read just behind the relaxed atoms.", "The joined cell has rearranged, moving an atom of B in CuBSe₂ by 2.0 Å, and another search could end elsewhere."]}, "run_times": ["structure search with the learned potential PET-MAD and D3 (160 atoms): 379 s on 16 vCPUs (AMD EPYC).", "r²SCAN+rVV10 potentials and edges of a bulk crystal in our DFT code (8 atoms): 9 s on 16 vCPUs (AMD EPYC).", "HSE06 band edges of a bulk crystal in our DFT code (8 atoms): 15 s on 16 vCPUs (AMD EPYC).", "r²SCAN+rVV10 relaxation of a slab in our DFT code, 3 runs (80 to 160 atoms): 268 to 1,326 s each on 16 vCPUs (AMD EPYC, Intel Xeon).", "r²SCAN+rVV10 single point of a slab in our DFT code (160 atoms): 405 s on 60 vCPUs (Intel Xeon).", "r²SCAN+rVV10 single point of a slab in our DFT code, 2 runs (80 atoms): 102 to 178 s each on 16 vCPUs (AMD EPYC, Intel Xeon)."]}